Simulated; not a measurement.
{"formula": "TlS2AtO8", "space_group": "C2/m", "property": "Bader charges", "method": {"name": "r²SCAN, with Bader's analysis of the density", "program": "our DFT code", "known_error": "In our tests on over 100 crystals, our DFT code's and VASP's mean charges of an element differed by 0.01 e in the median, and by about 0.3 e at most, in perchlorates, where our DFT code's match a calculation with all the electrons."}, "notes": ["Sites are numbered by element in the order of the structure's list, and are given only where an element's atoms differ by 0.05 e or more.", "A Bader charge is not an oxidation state: in a salt it's usually smaller, and in an alloy it also counts how the atoms share the space.", "Our own script averages the atoms' charges, and gives any maximum of the density on a bond between two like atoms of a non-metal or metalloid to those atoms.", "The values leave out spin–orbit coupling.", "The remaining notes are on the crystal's structure and ground state.", "Nearly all the compounds of At from which the hull is built are copies of like elements' compounds, so a missing competing phase is likelier than usual.", "Spin–orbit coupling, left out unless a result names it, is strong in At. In our r²SCAN tests it raised four astatides' formation energies by 0.2 eV per At atom, lowered KAtF₄'s by as much, and narrowed the astatides' gaps by up to 0.9 eV.", "The gap in r²SCAN is typically 20 to 30% too narrow, by our tests."], "values": {"mean_charges_e": {"Tl": 0.9, "S": 4.01, "At": 1.86, "O": -1.35}, "charges_of_unlike_sites_e": {"O1": -1.41, "O2": -1.38, "O3": -1.3}, "mean_basin_volumes_Å3": {"Tl": 29.7, "S": 3.8, "At": 28.9, "O": 17.0}}, "structure": {"cell": {"a": 10.304, "b": 5.31, "c": 8.848, "beta": 118.84}, "sites": [["Tl", "2a", 0, 0, 0], ["S", "4i", 0.408, 0, 0.2363], ["At", "2c", 0, 0, 0.5], ["O", "4i", 0.2937, 0, 0.2862], ["O", "4i", 0.3624, 0, 0.0543], ["O", "8j", 0.012, 0.2737, 0.3182]], "relaxed_in": "r²SCAN", "starting_structure": "a guess, made by putting other elements into another crystal's structure, with its cell estimated from like compounds, by learned potentials and a fit to DFT's volumes"}, "ground_state": {"method": "r²SCAN", "program": "our DFT code", "energy_above_hull_meV_per_atom": 0, "magnetic_order": "none"}, "notes_on_the_results": {"notes": ["The basins leave out 5% of the cell, where the density is under 0.001 electrons per bohr³."]}, "run_times": {"this_property": ["Our DFT code, r²SCAN single point with Bader charges (12 atoms, 192 k-points): 45 s on 4 vCPUs (Intel Xeon)."]}}